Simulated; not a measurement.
{"material": "R-3m PtCoO₂(0001) on Cmcm Ta₃N₅(001)", "family": "metals on semiconductors and insulators", "design": {"substrate": "Ta3N5", "film": "PtCoO2", "fit": 1}, "method": "One abrupt interface between two stoichiometric slabs in vacuum, at 0 K, with the film strained to the substrate. Indices are on the axes of each space group's standard setting. Each crystal was relaxed beforehand in r²SCAN+rVV10 in VASP. The learned potential PET-MAD ranked its faces and endings, and with D3 chose the arrangement, and but for magnetic metals and some other magnets set the film's thinning and inner displacements and each slab's far face, which DFT holds as they are. r²SCAN+rVV10 in our DFT code (PAW, 480 eV, dipole correction) relaxed up to 6 Å on each side of the interface, and the same atoms of each slab alone, for up to three pairs of endings. The values are those of the pair with the highest work of separation less the cost of its two cuts, which is the potential's less what the bare slabs gain in DFT. Band edges are those of the unstrained bulk crystals in HSE06, plus any spin–orbit shift from r²SCAN in VASP, lined up by the atoms' potentials in each slab's middle, and followed to the interface along any field there.", "check_against_measurements": {"summary": "The barriers were compared with published measurements on 249 pairs, whatever face was measured and with a pair's two barriers related by its measured gap, and were 0.45 eV off for electrons and 0.53 for holes (root mean square), with the largest misses on wide gaps. Their differences between two substrates under one metal beat predicting none, though for electrons only narrowly without the gaps of over 5 eV, but those between two metals on one substrate didn't: they were 0.44 eV off against 0.38, though 70% of those measured at 0.2 eV or more had the right sign. The works were compared with those of 62 pairs, mostly from liquid drops on ceramics or glass and then raised by 28% (the median by which the solid metals' calculated surface energies exceed their liquids' measured surface tensions), and were 0.76 J/m² too high on average, most of all on nitrides, SiC and diamond, and their differences were worse than predicting none (1.04 against 0.54 J/m²). The dipole is unchecked. Where two metals' barriers were calculated to differ by 0.65 eV or more, the measured difference was typically a third of that, so a ranking of metals is the calculation's, and may not hold in real contacts. The 25 electron barriers that were calculated at 0.6 eV or less, with 1.5 eV or more for holes, were 0.5 eV too low on average. About a fifth of the library was added after this comparison: most of its magnets, ordered alloys and semimetals, every crystal of over 24 atoms, and those with Pr, Nd or a noble gas. Eleven electron barriers with those metals, seven of them Cr's, were then 0.77 eV off, or 0.43 without Cr on BN, which was 2.2 eV too low. Three more were stopped unfinished.", "properties": {"electron barrier": {"bar": "missed, with an error in a change of substrate of 0.63 eV, against a bar of 0.40 and 1.31 for predicting no change", "least_change_taken_as_resolved": "0.65 eV"}, "hole barrier": {"bar": "missed, with an error in a change of substrate of 0.80 eV, against a bar of 0.40 and 1.71 for predicting no change", "least_change_taken_as_resolved": "0.8 eV"}}, "failed": {"a barrier's change between two metals on one substrate": "an error of 0.44 eV, against a bar of 0.40 and 0.38 for predicting no change", "work of separation": "an error in a change of 1.04 J/m², against a bar of 0.45 and 0.54 for predicting no change"}}, "known_limit": "Against measurements of liquid metals on crystals with a gap, this method's works of separation did worse than predicting no change. They are those of ideal, clean faces, and can be many times the measured ones, above all on diamond, SiC and nitrides. Our DFT code often warns that a k-mesh, which is shifted off Γ, lacks the crystal's symmetry. For 107 bulk crystals with that warning, the HSE06 gaps were within 0.1 eV of VASP's. Its effect on the slabs is untested.", "warnings": ["Nothing tests how far the two crystals would react in time, or whether this interface could be grown. Other faces, endings or oxygen contents can give very different values."], "caution": "Some of these results are doubtful; see the notes after them.", "substrate": {"formula": "Ta3N5", "space_group": "Cmcm", "lattice_lengths_A": [3.874, 10.24, 10.272], "face": "(001)", "cells_in_the_ending": 1, "outer_planes_before_relaxing": "TaN, N at 0.6 Å, TaN at 2.0 Å", "on_the_relaxed_bare_face": "each element's outermost atom lies at a depth of 0.0 Å for N and 0.2 Å for Ta", "hse06_gap_eV": 2.24, "r2scan_rvv10_gap_without_spin_orbit_coupling_eV": 1.58, "spin_orbit_coupling_included": true, "bare_ionisation_energy_eV": 5.39, "bare_electron_affinity_eV": 3.16}, "film": {"formula": "PtCoO2", "space_group": "R-3m", "lattice_lengths_A": [2.815, 2.815, 17.819], "face": "(0001)", "cells_in_the_ending": 1, "outer_planes_before_relaxing": "Pt, O at 2.0 Å, Co at 3.0 Å", "on_the_relaxed_bare_face": "each element's outermost atom lies at a depth of 0.0 Å for Pt, 2.1 Å for O and 3.1 Å for Co", "note": "The lattice lengths are the unstrained crystal's, and the bare levels the strained film's.", "bare_work_function_eV": 5.44}, "fit": "12 cells of PtCoO₂(0001) on 4 of Ta₃N₅(001), with [1-210] along [1-10], in 79.3 Å² and 256 atoms; the film is strained by −0.9% and −2.8% in the plane and +0.9% along its normal", "values": {"electron_barrier_eV": 0.48, "hole_barrier_eV": 1.75, "work_of_separation_J_per_m2": 3.76, "shortest_distance_across_A": 2.0, "interface_dipole_eV": 1.8}, "standard_errors": {}, "definitions": {"electron_barrier_eV": "The substrate's conduction edge less the Fermi level.", "hole_barrier_eV": "The Fermi level less the substrate's valence edge.", "work_of_separation_J_per_m2": "The energy to part the interface into two relaxed slabs, with the film still strained.", "shortest_distance_across_A": "The shortest distance between an atom of the substrate and one of the film.", "interface_dipole_eV": "How far joining raises the film's levels against the substrate's, from where a common vacuum level puts them."}, "search": ["the learned potential PET-MAD, with D3's dispersion, relaxed 32 placings of 2 pairs of endings, and has a work of separation of 3.47 J/m² for this one", "Ta₃N₅ ends, before relaxing and in one cell of its face, in TaN, N at 0.6 Å, TaN at 2.0 Å", "PtCoO₂ ends, before relaxing and in one cell of its face, in Pt, O at 2.0 Å, Co at 3.0 Å"], "other_endings": [], "bonding": "shortest distance across 2.00 Å (Pt–N, the film's atom first); contacts within 1.17 times their covalent radii and 0.7 Å of both atoms' shortest: Pt–N 10.1 per nm² at 2.00–2.25 Å, Pt–Ta 10.1 per nm² at 2.40–2.82 Å", "structure": {"cell_A": [[-1.937, 5.12, 0.0], [-13.559, -5.12, 0.0], [0.0, 0.0, 50.4]], "symbols": "Ta N N Ta N N N Ta Ta N N Ta N N N Ta Ta N N Ta N N N Ta Ta N N Ta N N N Ta Ta N N Ta N N N Ta Ta N N Ta N N N Ta Ta N N Ta N N N Ta Ta N N Ta N N N Ta Ta N N Ta N N N Ta Ta N N Ta N N N Ta Ta N N Ta N N N Ta Ta N N Ta N N N Ta Ta N N Ta N N N Ta Ta N N Ta N N N Ta Ta N N Ta N N N Ta Ta N N Ta N N N Ta Ta N N Ta N N N Ta Ta N N Ta N N N Ta Ta N N Ta N N N Ta Ta N N Ta N N N Ta O Co O Pt O Co O Pt O Co O Pt O Co O Pt O Co O Pt O Co O Pt O Co O Pt O Co O Pt O Co O Pt O Co O Pt O Co O Pt O Co O Pt O Co O Pt O Co O Pt O Co O Pt O Co O Pt O Co O Pt O Co O Pt O Co O Pt O Co O Pt O Co O Pt O Co O Pt O Co O Pt O Co O Pt", "substrate_atoms": 160, "positions_from_the_learned_potential_A": [[-7.75, 1.46, 7.44], [-9.69, 2.02, 7.17], [-7.75, -0.3, 7.89], [-7.75, -1.88, 9.0], [-7.75, 2.51, 9.11], [-7.75, -0.46, 10.51], [-9.69, 1.99, 10.91], [-7.75, 1.38, 11.11], [-7.75, -1.37, 12.32], [-5.81, -1.96, 12.46], [-7.75, 0.48, 12.93], [-7.75, 2.02, 14.27], [-7.75, -2.43, 14.27], [-7.75, 0.48, 15.61], [-5.81, -1.96, 16.08], [-7.75, -1.37, 16.22], [-7.75, 1.37, 17.45], [-9.69, 1.96, 17.59], [-7.75, -0.48, 18.06], [-7.75, -2.02, 19.41], [-7.75, 2.43, 19.41], [-7.75, -0.48, 20.75], [-9.69, 1.96, 21.22], [-7.75, 1.37, 21.36], [-7.75, -1.37, 22.59], [-5.81, -1.96, 22.73], [-7.75, 0.48, 23.2], [-7.75, 2.02, 24.54], [-7.75, -2.43, 24.54], [-7.75, 0.48, 25.89], [-5.81, -1.96, 26.35], [-7.75, -1.37, 26.49], [-7.76, 1.41, 27.69], [-9.7, 1.99, 27.83], [-7.79, -0.42, 28.37], [-7.78, -1.93, 29.71], [-7.8, 2.53, 29.56], [-8.33, -0.77, 31.23], [-9.65, 1.8, 31.28], [-7.7, 1.05, 31.07], [-3.88, 1.46, 7.44], [-5.81, 2.02, 7.17], [-3.88, -0.3, 7.89], [-5.81, 3.24, 9.0], [-3.87, 2.51, 9.11], [-3.87, -0.46, 10.51], [-5.81, 1.99, 10.91], [-3.87, 1.38, 11.11], [-3.87, -1.37, 12.32], [-3.87, 3.16, 12.46], [-3.87, 0.48, 12.93], [-3.87, 2.02, 14.27], [-5.81, 2.69, 14.27], [-3.87, 0.48, 15.61], [-3.87, 3.16, 16.08], [-3.87, -1.37, 16.22], [-3.87, 1.37, 17.45], [-5.81, 1.96, 17.59], [-3.87, -0.48, 18.06], [-5.81, 3.1, 19.41], [-3.87, 2.43, 19.41], [-3.87, -0.48, 20.75], [-5.81, 1.96, 21.22], [-3.87, 1.37, 21.36], [-3.87, -1.37, 22.59], [-3.87, 3.16, 22.73], [-3.87, 0.48, 23.2], [-3.87, 2.02, 24.54], [-5.81, 2.69, 24.54], [-3.87, 0.48, 25.89], [-3.87, 3.16, 26.35], [-3.87, -1.37, 26.49], [-3.85, 1.38, 27.71], [-5.8, 1.94, 27.73], [-3.81, -0.47, 28.4], [-5.79, 2.98, 29.63], [-3.81, 2.4, 29.64], [-3.82, -1.2, 31.3], [-5.86, 1.0, 30.39], [-4.03, 0.75, 31.03], [-13.56, -3.66, 7.44], [-1.94, 2.02, 7.17], [-1.94, 4.82, 7.89], [-1.94, 3.24, 9.0], [-13.56, -2.61, 9.11], [-1.94, 4.66, 10.51], [-1.94, 1.99, 10.91], [-13.56, -3.74, 11.11], [-1.94, 3.75, 12.32], [-13.56, -1.96, 12.46], [-13.56, -4.64, 12.93], [-13.56, -3.1, 14.27], [-1.94, 2.69, 14.27], [-13.56, -4.64, 15.61], [-13.56, -1.96, 16.08], [-1.94, 3.75, 16.22], [-13.56, -3.75, 17.45], [-1.94, 1.96, 17.59], [-1.94, 4.64, 18.06], [-1.94, 3.1, 19.41], [-13.56, -2.69, 19.41], [-1.94, 4.64, 20.75], [-1.94, 1.96, 21.22], [-13.56, -3.75, 21.36], [-1.94, 3.75, 22.59], [-13.56, -1.96, 22.73], [-13.56, -4.64, 23.2], [-13.56, -3.1, 24.54], [-1.94, 2.69, 24.54], [-13.56, -4.64, 25.89], [-13.56, -1.96, 26.35], [-1.94, 3.75, 26.49], [-13.55, -3.74, 27.71], [-1.91, 2.0, 27.86], [-1.93, 4.66, 28.45], [-1.96, 3.12, 29.78], [-13.56, -2.7, 29.64], [-1.73, 4.24, 31.47], [-1.98, 1.2, 31.13], [-13.58, -4.0, 31.21], [-11.62, 1.46, 7.44], [-11.63, -3.1, 7.17], [-11.62, -0.3, 7.89], [-11.62, -1.88, 9.0], [-9.69, -2.61, 9.11], [-11.62, -0.46, 10.51], [-11.62, -3.13, 10.91], [-11.62, 1.38, 11.11], [-11.62, -1.37, 12.32], [-9.69, -1.96, 12.46], [-11.62, 0.48, 12.93], [-9.69, -3.1, 14.27], [-11.62, -2.43, 14.27], [-11.62, 0.48, 15.61], [-9.69, -1.96, 16.08], [-11.62, -1.37, 16.22], [-11.62, 1.37, 17.45], [-11.62, -3.16, 17.59], [-11.62, -0.48, 18.06], [-11.62, -2.02, 19.41], [-9.69, -2.69, 19.41], [-11.62, -0.48, 20.75], [-11.62, -3.16, 21.22], [-11.62, 1.37, 21.36], [-11.62, -1.37, 22.59], [-9.69, -1.96, 22.73], [-11.62, 0.48, 23.2], [-9.69, -3.1, 24.54], [-11.62, -2.43, 24.54], [-11.62, 0.48, 25.89], [-9.69, -1.96, 26.35], [-11.62, -1.37, 26.49], [-11.62, 1.39, 27.69], [-11.64, -3.15, 27.83], [-11.6, -0.45, 28.36], [-11.63, -1.97, 29.73], [-9.7, -2.68, 29.54], [-11.68, -0.64, 31.2], [-11.56, -3.3, 31.34], [-11.57, 1.26, 31.2], [-6.02, 0.42, 43.23], [-7.26, 1.42, 42.34], [-8.51, 2.41, 41.31], [-8.51, 2.41, 39.34], [-8.53, 2.4, 37.35], [-6.05, 0.43, 36.42], [-7.28, 1.43, 35.49], [-7.23, 1.56, 33.39], [-8.76, 0.85, 43.23], [-10.0, 1.84, 42.34], [-9.31, -2.29, 41.31], [-9.32, -2.29, 39.34], [-9.31, -2.31, 37.32], [-8.79, 0.83, 36.35], [-10.02, 1.82, 35.33], [-9.94, 1.8, 33.29], [-6.98, 2.98, 43.23], [-6.29, -1.14, 42.34], [-7.54, -0.15, 41.31], [-7.54, -0.15, 39.34], [-7.57, -0.17, 37.35], [-7.01, 2.99, 36.39], [-6.31, -1.13, 35.43], [-6.29, -1.02, 33.36], [-7.79, -1.71, 43.23], [-9.04, -0.72, 42.34], [-10.28, 0.28, 41.31], [-10.29, 0.27, 39.34], [-10.29, 0.25, 37.32], [-7.83, -1.73, 36.34], [-9.06, -0.74, 35.3], [-8.9, -0.77, 33.21], [-10.54, -1.28, 43.23], [-11.78, -0.29, 42.34], [-13.03, 0.7, 41.31], [-13.03, 0.7, 39.34], [-13.0, 0.7, 37.33], [-10.55, -1.32, 36.32], [-11.79, -0.35, 35.31], [-11.73, -0.53, 33.25], [-13.28, -0.86, 43.23], [-14.52, 0.14, 42.34], [-13.83, -3.99, 41.31], [-13.84, -3.99, 39.34], [-13.84, -3.99, 37.33], [-13.29, -0.87, 36.37], [-14.51, 0.11, 35.37], [-14.52, -0.14, 33.35], [-11.5, 1.28, 43.23], [-10.81, -2.85, 42.34], [-12.06, -1.86, 41.31], [-12.06, -1.86, 39.34], [-12.04, -1.87, 37.34], [-11.52, 1.24, 36.32], [-10.82, -2.89, 35.33], [-10.94, -3.05, 33.3], [-12.31, -3.42, 43.23], [-13.55, -2.42, 42.34], [-14.8, -1.43, 41.31], [-14.81, -1.43, 39.34], [-14.81, -1.42, 37.33], [-12.32, -3.43, 36.36], [-13.58, -2.43, 35.45], [-13.55, -2.63, 33.35], [-1.5, 2.13, 43.23], [-2.74, 3.12, 42.34], [-3.99, 4.12, 41.31], [-3.99, 4.11, 39.34], [-3.98, 4.15, 37.33], [-1.54, 2.13, 36.34], [-2.81, 3.11, 35.35], [-2.79, 3.29, 33.26], [-4.24, 2.56, 43.23], [-5.48, 3.55, 42.34], [-4.79, -0.58, 41.31], [-4.8, -0.58, 39.34], [-4.78, -0.56, 37.36], [-4.28, 2.57, 36.37], [-5.53, 3.57, 35.35], [-5.59, 3.71, 33.27], [-2.46, 4.69, 43.23], [-1.77, 0.56, 42.34], [-3.02, 1.56, 41.31], [-3.02, 1.55, 39.34], [-3.03, 1.58, 37.34], [-2.5, 4.69, 36.32], [-1.83, 0.57, 35.31], [-1.92, 0.73, 33.21], [-3.27, -0.0, 43.23], [-4.52, 0.99, 42.34], [-5.76, 1.98, 41.31], [-5.77, 1.98, 39.34], [-5.76, 2.01, 37.37], [-3.3, 0.01, 36.36], [-4.58, 1.01, 35.47], [-4.59, 1.21, 33.35]], "relaxed_positions_A": [[-7.75, 1.46, 7.44], [-9.69, 2.02, 7.17], [-7.75, -0.3, 7.89], [-7.75, -1.88, 9.0], [-7.75, 2.51, 9.11], [-7.75, -0.46, 10.51], [-9.69, 1.99, 10.91], [-7.75, 1.38, 11.11], [-7.75, -1.37, 12.32], [-5.81, -1.96, 12.46], [-7.75, 0.48, 12.93], [-7.75, 2.02, 14.27], [-7.75, -2.43, 14.27], [-7.75, 0.48, 15.61], [-5.81, -1.96, 16.08], [-7.75, -1.37, 16.22], [-7.75, 1.37, 17.45], [-9.69, 1.96, 17.59], [-7.75, -0.48, 18.06], [-7.75, -2.02, 19.41], [-7.75, 2.43, 19.41], [-7.75, -0.48, 20.75], [-9.69, 1.96, 21.22], [-7.75, 1.37, 21.36], [-7.75, -1.37, 22.59], [-5.81, -1.96, 22.73], [-7.75, 0.48, 23.2], [-7.75, 2.02, 24.54], [-7.75, -2.43, 24.54], [-7.75, 0.48, 25.89], [-5.81, -1.96, 26.35], [-7.75, -1.37, 26.49], [-7.76, 1.41, 27.7], [-9.7, 1.99, 27.82], [-7.78, -0.42, 28.38], [-7.77, -1.96, 29.7], [-7.79, 2.54, 29.52], [-8.27, -0.79, 31.27], [-9.64, 1.79, 31.26], [-7.69, 1.05, 31.07], [-3.88, 1.46, 7.44], [-5.81, 2.02, 7.17], [-3.88, -0.3, 7.89], [-5.81, 3.24, 9.0], [-3.87, 2.51, 9.11], [-3.87, -0.46, 10.51], [-5.81, 1.99, 10.91], [-3.87, 1.38, 11.11], [-3.87, -1.37, 12.32], [-3.87, 3.16, 12.46], [-3.87, 0.48, 12.93], [-3.87, 2.02, 14.27], [-5.81, 2.69, 14.27], [-3.87, 0.48, 15.61], [-3.87, 3.16, 16.08], [-3.87, -1.37, 16.22], [-3.87, 1.37, 17.45], [-5.81, 1.96, 17.59], [-3.87, -0.48, 18.06], [-5.81, 3.1, 19.41], [-3.87, 2.43, 19.41], [-3.87, -0.48, 20.75], [-5.81, 1.96, 21.22], [-3.87, 1.37, 21.36], [-3.87, -1.37, 22.59], [-3.87, 3.16, 22.73], [-3.87, 0.48, 23.2], [-3.87, 2.02, 24.54], [-5.81, 2.69, 24.54], [-3.87, 0.48, 25.89], [-3.87, 3.16, 26.35], [-3.87, -1.37, 26.49], [-3.85, 1.38, 27.7], [-5.79, 1.94, 27.72], [-3.82, -0.47, 28.4], [-5.79, 3.0, 29.62], [-3.8, 2.41, 29.6], [-3.82, -1.2, 31.31], [-5.84, 1.03, 30.41], [-4.0, 0.76, 31.02], [-13.56, -3.66, 7.44], [-1.94, 2.02, 7.17], [-1.94, 4.82, 7.89], [-1.94, 3.24, 9.0], [-13.56, -2.61, 9.11], [-1.94, 4.66, 10.51], [-1.94, 1.99, 10.91], [-13.56, -3.74, 11.11], [-1.94, 3.75, 12.32], [-13.56, -1.96, 12.46], [-13.56, -4.64, 12.93], [-13.56, -3.1, 14.27], [-1.94, 2.69, 14.27], [-13.56, -4.64, 15.61], [-13.56, -1.96, 16.08], [-1.94, 3.75, 16.22], [-13.56, -3.75, 17.45], [-1.94, 1.96, 17.59], [-1.94, 4.64, 18.06], [-1.94, 3.1, 19.41], [-13.56, -2.69, 19.41], [-1.94, 4.64, 20.75], [-1.94, 1.96, 21.22], [-13.56, -3.75, 21.36], [-1.94, 3.75, 22.59], [-13.56, -1.96, 22.73], [-13.56, -4.64, 23.2], [-13.56, -3.1, 24.54], [-1.94, 2.69, 24.54], [-13.56, -4.64, 25.89], [-13.56, -1.96, 26.35], [-1.94, 3.75, 26.49], [-13.56, -3.73, 27.72], [-1.92, 2.01, 27.84], [-1.95, 4.66, 28.46], [-1.96, 3.15, 29.77], [-13.57, -2.68, 29.62], [-1.8, 4.24, 31.5], [-1.99, 1.22, 31.16], [-13.58, -3.96, 31.23], [-11.62, 1.46, 7.44], [-11.63, -3.1, 7.17], [-11.62, -0.3, 7.89], [-11.62, -1.88, 9.0], [-9.69, -2.61, 9.11], [-11.62, -0.46, 10.51], [-11.62, -3.13, 10.91], [-11.62, 1.38, 11.11], [-11.62, -1.37, 12.32], [-9.69, -1.96, 12.46], [-11.62, 0.48, 12.93], [-9.69, -3.1, 14.27], [-11.62, -2.43, 14.27], [-11.62, 0.48, 15.61], [-9.69, -1.96, 16.08], [-11.62, -1.37, 16.22], [-11.62, 1.37, 17.45], [-11.62, -3.16, 17.59], [-11.62, -0.48, 18.06], [-11.62, -2.02, 19.41], [-9.69, -2.69, 19.41], [-11.62, -0.48, 20.75], [-11.62, -3.16, 21.22], [-11.62, 1.37, 21.36], [-11.62, -1.37, 22.59], [-9.69, -1.96, 22.73], [-11.62, 0.48, 23.2], [-9.69, -3.1, 24.54], [-11.62, -2.43, 24.54], [-11.62, 0.48, 25.89], [-9.69, -1.96, 26.35], [-11.62, -1.37, 26.49], [-11.63, 1.39, 27.69], [-11.64, -3.15, 27.83], [-11.61, -0.45, 28.37], [-11.63, -1.98, 29.72], [-9.7, -2.66, 29.54], [-11.68, -0.63, 31.19], [-11.55, -3.27, 31.33], [-11.57, 1.25, 31.21], [-6.03, 0.43, 43.25], [-7.27, 1.42, 42.36], [-8.51, 2.41, 41.33], [-8.52, 2.41, 39.37], [-8.54, 2.41, 37.36], [-6.06, 0.43, 36.43], [-7.29, 1.42, 35.48], [-7.24, 1.56, 33.36], [-8.77, 0.86, 43.25], [-10.01, 1.85, 42.36], [-9.32, -2.28, 41.33], [-9.33, -2.28, 39.37], [-9.32, -2.3, 37.33], [-8.8, 0.84, 36.36], [-10.03, 1.83, 35.33], [-9.96, 1.8, 33.29], [-6.99, 2.99, 43.25], [-6.3, -1.14, 42.36], [-7.55, -0.15, 41.33], [-7.55, -0.15, 39.37], [-7.58, -0.17, 37.36], [-7.02, 2.99, 36.4], [-6.32, -1.13, 35.41], [-6.31, -1.03, 33.35], [-7.8, -1.7, 43.25], [-9.04, -0.71, 42.36], [-10.29, 0.28, 41.33], [-10.29, 0.28, 39.37], [-10.3, 0.26, 37.33], [-7.84, -1.72, 36.34], [-9.08, -0.73, 35.32], [-8.91, -0.77, 33.24], [-10.54, -1.28, 43.25], [-11.79, -0.28, 42.36], [-13.03, 0.71, 41.33], [-13.04, 0.71, 39.37], [-13.01, 0.71, 37.35], [-10.56, -1.31, 36.33], [-11.81, -0.34, 35.33], [-11.75, -0.5, 33.27], [-13.29, -0.85, 43.25], [-14.53, 0.14, 42.36], [-13.84, -3.99, 41.33], [-13.85, -3.99, 39.37], [-13.85, -3.99, 37.35], [-13.3, -0.87, 36.38], [-14.52, 0.12, 35.37], [-14.54, -0.13, 33.35], [-11.51, 1.28, 43.25], [-10.82, -2.84, 42.36], [-12.07, -1.85, 41.33], [-12.07, -1.85, 39.37], [-12.05, -1.86, 37.36], [-11.53, 1.25, 36.33], [-10.84, -2.88, 35.34], [-10.96, -3.05, 33.3], [-12.32, -3.41, 43.25], [-13.56, -2.42, 42.36], [-14.81, -1.43, 41.33], [-14.81, -1.43, 39.37], [-14.83, -1.42, 37.35], [-12.34, -3.42, 36.37], [-13.59, -2.42, 35.46], [-13.57, -2.64, 33.34], [-1.51, 2.14, 43.25], [-2.75, 3.13, 42.36], [-3.99, 4.12, 41.33], [-4.0, 4.12, 39.37], [-3.99, 4.15, 37.34], [-1.54, 2.13, 36.36], [-2.82, 3.11, 35.35], [-2.8, 3.29, 33.27], [-4.25, 2.56, 43.25], [-5.49, 3.56, 42.36], [-4.8, -0.57, 41.33], [-4.81, -0.57, 39.37], [-4.79, -0.56, 37.37], [-4.29, 2.57, 36.38], [-5.54, 3.56, 35.36], [-5.59, 3.71, 33.29], [-2.47, 4.7, 43.25], [-1.78, 0.57, 42.36], [-3.03, 1.56, 41.33], [-3.03, 1.56, 39.37], [-3.04, 1.57, 37.36], [-2.51, 4.69, 36.33], [-1.83, 0.57, 35.32], [-1.92, 0.72, 33.26], [-3.28, 0.0, 43.25], [-4.52, 1.0, 42.36], [-5.77, 1.99, 41.33], [-5.78, 1.99, 39.37], [-5.78, 2.01, 37.39], [-3.32, 0.01, 36.37], [-4.6, 1.0, 35.47], [-4.58, 1.2, 33.32]], "largest_force_eV_per_A": 0.029}, "notes_on_the_results": {"warnings": ["The joined cell has rearranged, moving an atom of N in Ta₃N₅ by 1.4 Å, and another search could end elsewhere."]}, "run_times": ["structure search with the learned potential PET-MAD and D3 (256 atoms): 656 s on 16 vCPUs (AMD EPYC).", "r²SCAN+rVV10 potentials and edges of a bulk crystal in our DFT code (16 atoms): 6 s on 16 vCPUs (AMD EPYC).", "HSE06 band edges of a bulk crystal in our DFT code (16 atoms): 13 s on 16 vCPUs (AMD EPYC).", "r²SCAN+rVV10 relaxation of a slab in our DFT code, 3 runs (96 to 256 atoms): 299 to 1,746 s each on 16 vCPUs (Intel Xeon).", "r²SCAN+rVV10 single point of a slab in our DFT code (256 atoms): 339 s on 60 vCPUs (AMD EPYC).", "r²SCAN+rVV10 single point of a slab in our DFT code, 2 runs (96 to 160 atoms): 119 to 337 s each on 16 vCPUs (Intel Xeon)."]}